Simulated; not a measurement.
{"formula": "Sr4AlSi3", "space_group": "Pmm2", "property": "plasma frequency and Fermi velocity", "method": {"name": "r²SCAN", "program": "The DFT code and BoltzTraP2 26.3.1", "known_error": "In our tests on 28 metals, its plasma frequencies missed the measured ones by 13% in the median and were mostly too high, most of all in the magnets Fe and FeSn, at 1.7 and 2.6 times the measured."}, "notes": ["BoltzTraP2 interpolated the bands from 414 irreducible k-points. The sums over the Fermi surface are at 300 K, without spin–orbit coupling. The plasma frequency is Drude's, unscreened. All electrons are taken to have one mean free path λ, which isn't calculated. Correlations that make electrons heavier are left out."], "caution": "Some of these results are doubtful; see the notes after them.", "structure": {"cell": {"a": 4.173, "b": 4.816, "c": 11.599}, "sites": [["Sr", "1a", 0, 0, 0], ["Sr", "1b", 0, 0.5, 0.4864], ["Sr", "1c", 0.5, 0, 0.2688], ["Sr", "1d", 0.5, 0.5, 0.7744], ["Al", "1a", 0, 0, 0.6883], ["Si", "1b", 0, 0.5, 0.1949], ["Si", "1c", 0.5, 0, 0.5618], ["Si", "1d", 0.5, 0.5, 0.0727]], "relaxed_in": "r²SCAN", "starting_structure": "a guess, made by putting other elements into another crystal's structure, and relaxing or resizing it with learned potentials"}, "values": {"plasma_frequency_eV": 2.14, "rms_fermi_velocity_1e5_m_per_s": 4.48, "resistivity_times_mean_free_path_1e-16_ohm_m2": 51.6, "lowest_plasma_frequency_eV": 0.39, "highest_plasma_frequency_eV": 2.77, "resistivity_times_mean_free_path_along_best_axis_1e-16_ohm_m2": 28.7, "resistivity_times_mean_free_path_along_worst_axis_1e-16_ohm_m2": null}, "ground_state": {"method": "r²SCAN", "program": "dft", "energy_above_hull_meV_per_atom": 18, "magnetic_order": "none"}, "notes_on_the_results": {"notes": ["The plasma frequency is 2.77 eV along b, 2.44 along a and 0.39 along c, with a root mean square of 2.14. On their own k-mesh, these sums have 0.26 states per eV and atom at the Fermi level.", "The resistivity times λ is 28.7 × 10⁻¹⁶ Ω m² along b, 44.7 along a and 1100 along c, with a harmonic mean of 51.6. A product of over 999 isn't given as a value, since it is only rough, and the k-mesh's noise can make it far too low."]}, "run_times": {"this_property": ["r²SCAN single point with band energies (8 atoms, 192 k-points, bands at 70 k-points): 22 s on 4 vCPUs (AMD EPYC).", "r²SCAN single point with band energies, 4 runs (8 atoms, 192 k-points): from 9 s (bands at 168 k-points) to 15 s (bands at 414 k-points) on 16 vCPUs (AMD EPYC), summing to 47 s.", "BoltzTraP2, band interpolation and Boltzmann transport, 3 runs (8 atoms, 4 bands): from 2 s (70 irreducible k-points) to 3 s (414 irreducible k-points) on 4 vCPUs (Intel Xeon), summing to 8 s.", "Together these used 15 vCPU-minutes."]}}